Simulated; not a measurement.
{"formula": "Sc5Pt2As", "space_group": "I4/mcm", "property": "orbital make-up of the electronic states", "method": {"name": "r²SCAN, with Löwdin's projections of the states", "program": "our DFT code", "known_error": "In our tests on 61 crystals, our DFT code and VASP agreed within 0.05 eV on a centre and 1 point on a share nine times in ten, but another choice of orbitals often changes a share by 10 to 60% of itself, and typically moves a centre by 0.1 eV, or by 0.3 for an early metal's d and 0.7 for a metal's p."}, "notes": ["Our DFT code projects the states on free atoms' orbitals, made orthogonal by Löwdin's method, and our own script averages over energy, so counts and shares are approximate.", "A shell's centre is the mean energy of the middle 80% of its filled states, over all its element's atoms, and its marks are the means around their 10% and 90% points. Its count includes its share of the bonds, so a formally empty shell has one too.", "Energies are from the Fermi level, and states are counted down to −12 eV, or −17 for Sc 3d, As 4s and As 4p. A shell may have gaps between its marks, so its centre is a mean and needn't be a level. Weight in a distant band can pull a mark far out, and the centre too.", "Densities of states are of both spins, and are converged to about 5%, except beside narrow peaks and in dips. Those at the Fermi level are averaged over about 0.1 eV, so beside a steep edge they take in its tail.", "The rest of the states lies in shells that aren't named, such as most elements' outer s, or in no orbital, as between the atoms. Most metals' empty p shells aren't projected on, so their neighbours' counts and shares take in part of that weight.", "The d shell of Sc is wide enough to take in part of the neighbours' states, so its weight in the filled states and at the Fermi level can be too high.", "These states are calculated without spin–orbit coupling, which would split Pt 5d."], "values": {"filled_shells": {"Sc 3d": {"electrons_per_atom": 1.8, "centre_eV": -2.01, "lower_mark_eV": -4.8, "upper_mark_eV": -0.2}, "Pt 5d": {"electrons_per_atom": 9.0, "centre_eV": -4.0, "lower_mark_eV": -5.0, "upper_mark_eV": -2.8}, "As 4s": {"electrons_per_atom": 1.6, "centre_eV": -11.41, "lower_mark_eV": -11.5, "upper_mark_eV": -9.6}, "As 4p": {"electrons_per_atom": 4.1, "centre_eV": -3.48, "lower_mark_eV": -4.8, "upper_mark_eV": -1.9}}, "states_at_the_fermi_level_per_eV_per_atom": 0.66, "mean_states_per_eV_per_atom_in_ranges_from_the_fermi_level": {"−1.5 to 0 eV": 0.64, "−0.3 to 0 eV": 0.69, "0 to 0.3 eV": 0.65, "0 to 1.5 eV": 1.04}, "shares_at_the_fermi_level_percent": {"Sc 3d": 74, "Pt 5d": 5, "As 4p": 2, "the rest": 20}, "states_at_the_fermi_level_per_eV_per_atom_of_its_element": {"Sc 3d": 0.78, "Pt 5d": 0.13, "As 4s": 0.014, "As 4p": 0.085}}, "structure": {"cell": {"a": 6.955, "c": 13.246}, "sites": [["Sc", "4c", 0, 0, 0], ["Sc", "16l", 0.159, 0.659, 0.1478], ["Pt", "8h", 0.3592, 0.8592, 0], ["As", "4a", 0, 0, 0.25]], "relaxed_in": "r²SCAN", "starting_structure": "a guess, made by putting other elements into a structure that a learned potential had relaxed, and scaling its cell"}, "ground_state": {"method": "r²SCAN", "program": "our DFT code", "energy_above_hull_meV_per_atom": 86, "magnetic_order": "none"}, "notes_on_the_results": {"notes": ["Within 1.5 eV of the Fermi level the density of states, per eV and atom and averaged over about 0.1 eV, is highest (1.47) at +0.80 eV. Within 1.5 eV of the Fermi level it is lowest (0.23) at the lower end of that range."]}, "run_times": {"this_property": ["Our DFT code, r²SCAN single point with density of states (16 atoms, 6×6×6 k-mesh, 11×11×11 k-mesh for the density of states): 61 s on 16 vCPUs (Intel Xeon)."]}}